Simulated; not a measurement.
{"property": "ideal strength in uniaxial strain", "host": "WC", "host_structure": "WC-type", "load": "uniaxial strain normal to (0 0 0 1)", "series": ["Ideal strengths of WC-type WC", "The ideal strength of WC-type crystals in uniaxial strain normal to (0 0 0 1)"], "definition": "The crystal is stretched along z, the normal to (0 0 0 1), with that plane's lattice held, as in a film on a rigid substrate. Its atoms relax, and its planes may slide. The x axis is along [2 -1 -1 0]. The ideal strength is the first peak of the true stress against the engineering strain, along a path that keeps the cell's periodicity and the symmetry that the load leaves. It is an upper bound for a crystal with no defects, and real ones usually fail far below it.", "method": "r²SCAN, PBEsol and RPBE each relaxed the crystal and followed its own path, in VASP 6.6.1 (a patched build), in a cell of 2 atoms with 9,261 k-points and Methfessel–Paxton smearing of 0.2 eV. All values are from plane waves to 600 eV and the PAW datasets W_sv_GW and C_GW_new. Stresses were corrected for the basis's Pulay stress. An optimiser of ours relaxed whatever the load's symmetry leaves free, until what was left should change the stress by about 1% or 0.02 GPa, though a point, even the peak, can be some 6% high where the crystal is about to give way. A fall of under 2% or 0.12 GPa isn't counted as a peak. The peak is the highest calculated point, so its strain can be off by half a step, and its stress can be about 2% low. The runs had no spin, and at the highest stress a start from parallel moments found no lower state. r²SCAN's path was tested near its highest stress, and further back if it was unstable there. The test took the phonons by finite displacements (Phonopy), at the 16 wavevectors of a supercell of 32 atoms with 256 k-points, and long waves in every direction from the elastic constants under that stress. It misses instabilities at other wavevectors, and any that has healed by that strain. Wavevectors are in the conventional cell's reciprocal vectors. A long wave's stiffness isn't given where a phonon at Γ is imaginary. There is no spin–orbit coupling, zero-point motion or temperature.", "known_errors": "Values of this sort haven't been checked against measurements. In a sample of cases, a finer k-mesh with less smearing moved most peaks by under 1%, but several metals' by up to 7%. Where a curve pauses, the mesh can also decide whether that pause counts as the first peak, and so change the value severalfold. Single points in a second code, our DFT code, on the same structures gave most peak stresses within 2%, and all over 1 GPa within 6%. A metal's first slope is less certain than its peak. ", "peak_stress_GPa": {"r2SCAN": 112.0, "PBEsol": 110.0, "RPBE": 100.7}, "agreement": "The methods span 11.3 GPa, or 11% of their mean size.", "strain_at_the_peak_percent": {"r2SCAN": 27.0, "PBEsol": 27.0, "RPBE": 27.0}, "how_the_path_ends": {"r2SCAN, PBEsol and RPBE": "The stress passes through a smooth peak."}, "earlier_instability": "In r²SCAN the path becomes unstable at about 12.4% strain and 84.0 GPa, which is 75% of its highest stress, by a soft phonon at Γ. Beyond that the crystal would leave this path. It may fail there, or turn into a less symmetric form that carries more, which wasn't followed.", "peak_stress_over_modulus_under_this_load_r2SCAN": 0.112, "unstrained_crystal": {"space_group": "P-6m2 (187)", "conventional_cell_to_which_the_indices_refer": {"r2SCAN": {"a_ang": 2.912, "c_ang": 2.836, "gamma": 120.0}, "PBEsol": {"a_ang": 2.899, "c_ang": 2.828, "gamma": 120.0}, "RPBE": {"a_ang": 2.933, "c_ang": 2.857, "gamma": 120.0}}, "modulus_under_this_load_from_the_elastic_constants_r2SCAN_GPa": 999, "the_same_from_a_parabola_through_the_path's_first_three_points_r2SCAN_GPa": 997, "structure_r2SCAN": {"cell_ang": [[2.912, 0.0, 0.0], [-1.456, 2.522, 0.0], [0.0, 0.0, 2.836]], "atoms_ang": ["W 0.000 0.000 0.000", "C 0.000 1.681 1.418"]}}, "path_r2SCAN": {"columns": ["strain_percent", "stress_GPa", "energy_meV_per_atom", "volume_change_percent", "the_W–C_bond_that_stretches_most_ang"], "rows": ["0.0 | 0.0 | 0.0 | 0.0 | 2.199", "1.2 | 11.6 | 4.5 | 1.2 | 2.21", "3.0 | 27.4 | 27.5 | 3.0 | 2.227", "6.0 | 49.8 | 103.4 | 6.0 | 2.255", "9.0 | 67.9 | 218.8 | 9.0 | 2.284", "12.0 | 82.3 | 365.8 | 12.0 | 2.313", "15.0 | 93.6 | 537.7 | 15.0 | 2.342", "18.0 | 102.2 | 728.9 | 18.0 | 2.372", "21.0 | 108.0 | 934.3 | 21.0 | 2.402", "24.0 | 111.2 | 1148.4 | 24.0 | 2.432", "27.0 | 112.0 | 1366.3 | 27.0 | 2.463", "30.0 | 111.3 | 1584.2 | 30.0 | 2.495", "33.0 | 109.5 | 1799.6 | 33.0 | 2.526"]}, "tests_of_stability_r2SCAN": {"columns": ["strain_percent", "lowest_phonon", "stiffness_of_the_softest_long_wave_GPa"], "rows": ["12.0 | 2.89 THz at q = (0, 0, 0.25) | 157.3", "15.0 | 7.87i THz at Γ | –", "18.0 | 11.52i THz at Γ | –", "21.0 | 13.31i THz at Γ | –"]}, "path_PBEsol_strain_percent_and_stress_GPa": "0.0 0.05; 1.2 11.4; 3.0 27.0; 6.0 49.0; 9.0 66.6; 12.0 80.8; 15.0 92.0; 18.0 100.5; 21.0 106.1; 24.0 109.1; 27.0 110.0; 30.0 109.6; 33.0 108.2; 36.0 105.8", "path_RPBE_strain_percent_and_stress_GPa": "0.0 0.0; 1.2 10.6; 3.0 25.1; 6.0 45.5; 9.0 61.9; 12.0 74.9; 15.0 85.1; 18.0 92.7; 21.0 97.7; 24.0 100.2; 27.0 100.7; 30.0 100.0; 33.0 98.3", "at_the_highest_stress_r2SCAN": {"space_group": "P-6m2 (187)", "stresses_xx_yy_zz_yz_xz_xy_GPa_tension_positive": [21.8, 21.8, 112.0, 0.0, 0.0, 0.0], "bonds_in_the_cell_with_their_lengths_unstrained_and_here_ang": ["6 W–C: 2.20 to 2.46"], "structure": {"cell_ang": [[2.912, 0.0, 0.0], [-1.456, 2.522, 0.0], [0.0, 0.0, 3.601]], "atoms_ang": ["W 0.000 0.000 0.000", "C 0.000 1.681 1.801"]}}, "run_times": ["r²SCAN relaxation of the crystal, in VASP (2 atoms): 256 s on 16 vCPUs (AMD EPYC).", "r²SCAN relaxations along the path, in VASP (2 atoms): 407 s on 16 vCPUs (AMD EPYC).", "r²SCAN single point at the peak, and a trial of moments, in VASP (2 atoms): 111 s on 16 vCPUs (AMD EPYC).", "r²SCAN phonons and stiffness of the unstrained crystal, in VASP (32 atoms): 1,684 s on 32 vCPUs (Intel Xeon).", "r²SCAN phonons and stiffness of the strained crystal, in VASP, 4 runs (32 atoms): 4,022 to 10,823 s each on 32 vCPUs (AMD EPYC, Intel Xeon).", "PBEsol relaxation of the crystal, in VASP (2 atoms): 64 s on 16 vCPUs (AMD EPYC).", "PBEsol relaxations along the path, in VASP (2 atoms): 270 s on 16 vCPUs (AMD EPYC).", "RPBE relaxation of the crystal, in VASP (2 atoms): 47 s on 16 vCPUs (AMD EPYC).", "RPBE relaxations along the path, in VASP (2 atoms): 267 s on 16 vCPUs (AMD EPYC)."]}